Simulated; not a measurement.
{"material": "Fm-3m CeO₂(111) on R-3m YOF(0001)", "family": "junctions of semiconductors and insulators", "design": {"substrate": "YOF", "film": "CeO2", "fit": 1}, "method": "One abrupt interface between two stoichiometric slabs in vacuum, at 0 K, with the film strained to the substrate. Each crystal was relaxed beforehand in r²SCAN+rVV10 in VASP. The learned potential PET-MAD ranked its faces and endings, and with D3 chose the arrangement, and but for a ferromagnet set the film's thinning and inner displacements and each slab's far face, which DFT holds as they are. r²SCAN+rVV10 in our DFT code (PAW, 480 eV, dipole correction) relaxed up to 6 Å on each side of the interface, and the same atoms of each slab alone, for up to three pairs of endings. The values are those of the pair with the highest work of separation less what its two cuts cost in the potential. Band edges are those of the unstrained bulk crystals in HSE06, plus any spin–orbit shift from r²SCAN in VASP, lined up by the atoms' potentials in each slab's middle, and followed to the interface along any field there.", "check_against_measurements": {"summary": "The valence offsets were compared with published measurements on 103 pairs, whatever face was measured, and the conduction offsets on 40, many of them derived from measured gaps. They were 0.91 and 0.93 eV off (root mean square). Half of the valence offsets were within 0.38 eV, but 19 missed by over 1 eV, and the worst by 3.9 eV. Sorted afterwards, those with a face that is said to be made neutral by a partly filled plane, or with a warning of a field, did no better than predicting no change, and those with a gap of over 6 eV were about 1.2 eV off. The work and the dipole are unchecked. About a fifth of the library was added after this comparison: most of its magnets, ordered alloys and semimetals, every crystal of over 24 atoms, and those with Pr, Nd or a noble gas.", "properties": {"valence offset": {"bar": "missed, with a mean error in a change of 0.92 eV, against a bar of 0.35 and 1.76 for predicting no change", "least_change_taken_as_resolved": "0.95 eV"}, "conduction offset": {"bar": "missed, with a mean error in a change of 0.70 eV, against a bar of 0.35 and 1.42 for predicting no change", "least_change_taken_as_resolved": "0.95 eV"}}}, "known_limit": "Our DFT code often warns that a k-mesh, which is shifted off Γ, lacks the crystal's symmetry. For 107 bulk crystals with that warning, the HSE06 gaps were within 0.1 eV of VASP's. Its effect on the slabs is untested.", "warnings": ["Nothing tests whether the two crystals would react, or whether this interface could be grown. Other faces, endings or oxygen contents can give very different values."], "substrate": {"formula": "YOF", "space_group": "R-3m", "lattice_lengths_A": [3.786, 3.786, 18.832], "face": "(0001)", "cells_in_the_ending": 1, "outer_planes_before_relaxing": "F, Y at 1.0 Å, O at 1.6 Å", "hse06_gap_eV": 6.66, "spin_orbit_coupling_included": true, "bare_ionisation_energy_eV": 7.53, "bare_electron_affinity_eV": 0.87}, "film": {"formula": "CeO2", "space_group": "Fm-3m", "lattice_lengths_A": [5.422, 5.422, 5.422], "face": "(111)", "cells_in_the_ending": 1, "outer_planes_before_relaxing": "O, Ce at 0.8 Å, O at 1.6 Å", "hse06_gap_eV": 3.48, "spin_orbit_coupling_included": true, "bare_ionisation_energy_eV": 7.27, "bare_electron_affinity_eV": 3.79}, "fit": "1 cell of CeO₂(111) on 1 of YOF(0001), with [01-1] along [1-210], in 12.4 Å² and 36 atoms; the film is strained by −1.2% and −1.2% in the plane and +1.6% along its normal", "values": {"valence_offset_eV": -0.36, "conduction_offset_eV": -3.55, "work_of_separation_J_per_m2": 1.45, "shortest_distance_across_A": 2.4, "interface_dipole_eV": -0.63, "alignment": "staggered (type II), with the lower conduction edge in CeO₂ and the higher valence edge in YOF"}, "standard_errors": {}, "definitions": {"valence_offset_eV": "The film's valence edge less the substrate's.", "conduction_offset_eV": "The film's conduction edge less the substrate's.", "work_of_separation_J_per_m2": "The energy to part the interface into two relaxed slabs, with the film still strained.", "shortest_distance_across_A": "The shortest distance between an atom of the substrate and one of the film.", "interface_dipole_eV": "How far joining raises the film's levels against the substrate's, from where a common vacuum level puts them."}, "search": ["the learned potential PET-MAD, with D3's dispersion, relaxed 32 placings, and has a work of separation of 1.55 J/m² for this one", "YOF ends, before relaxing and in one cell of its face, in F, Y at 1.0 Å, O at 1.6 Å", "CeO₂ ends, before relaxing and in one cell of its face, in O, Ce at 0.8 Å, O at 1.6 Å"], "other_endings": [], "bonding": "shortest distance across 2.40 Å (Ce–F, the film's atom first); contacts within 1.17 times their covalent radii and 0.7 Å of both atoms' shortest: Ce–F 8.1 per nm² at 2.40 Å, O–Y 8.1 per nm² at 2.55 Å", "structure": {"cell_A": [[3.786, 0.0, 0.0], [-1.893, 3.279, 0.0], [0.0, 0.0, 50.4]], "symbols": "F Y O O Y F F Y O O Y F F Y O O Y F O Ce O O Ce O O Ce O O Ce O O Ce O O Ce O", "substrate_atoms": 18, "positions_from_the_learned_potential_A": [[1.9, 1.1, 6.97], [0.0, 2.19, 8.03], [0.0, 0.0, 8.6], [0.0, 2.19, 10.29], [3.79, 0.0, 10.85], [1.89, 1.09, 11.91], [1.89, 3.28, 13.27], [1.89, 1.09, 14.31], [0.0, 2.19, 14.87], [1.89, 1.09, 16.59], [0.0, 2.19, 17.14], [0.0, 0.0, 18.19], [-0.0, 2.18, 19.57], [3.78, 0.0, 20.62], [1.89, 1.09, 21.18], [1.89, 3.28, 22.89], [1.89, 1.09, 23.45], [-0.01, 2.18, 24.42], [-0.01, 2.19, 43.43], [1.88, 1.09, 42.64], [1.88, 3.28, 41.83], [1.88, 1.09, 40.28], [1.88, 3.28, 39.47], [-0.02, 2.18, 38.68], [1.88, 3.28, 37.11], [-0.02, 2.18, 36.31], [1.88, 1.09, 35.51], [-0.02, 2.18, 33.93], [1.88, 1.09, 33.13], [1.88, 3.28, 32.32], [1.88, 1.09, 30.76], [1.88, 3.28, 29.96], [-0.01, 2.18, 29.17], [1.88, 3.27, 27.6], [-0.02, 2.18, 26.8], [1.88, 1.09, 25.98]], "relaxed_positions_A": [[1.9, 1.1, 6.97], [0.0, 2.19, 8.03], [0.0, 0.0, 8.6], [0.0, 2.19, 10.29], [3.79, 0.0, 10.85], [1.89, 1.09, 11.91], [1.89, 3.28, 13.27], [1.89, 1.09, 14.31], [0.0, 2.19, 14.87], [1.89, 1.09, 16.59], [0.0, 2.19, 17.14], [0.0, 0.0, 18.19], [-0.0, 2.19, 19.55], [3.78, 0.0, 20.6], [1.89, 1.1, 21.15], [1.89, 3.28, 22.87], [1.89, 1.1, 23.43], [-0.0, 2.19, 24.4], [-0.01, 2.19, 43.45], [1.88, 1.1, 42.66], [1.88, 3.28, 41.85], [1.88, 1.09, 40.31], [1.88, 3.28, 39.49], [-0.01, 2.19, 38.7], [1.88, 3.28, 37.13], [-0.01, 2.19, 36.33], [1.88, 1.09, 35.53], [-0.01, 2.19, 33.95], [1.88, 1.09, 33.15], [1.88, 3.28, 32.35], [1.88, 1.09, 30.77], [1.88, 3.28, 29.97], [-0.01, 2.19, 29.17], [1.89, 3.28, 27.6], [-0.01, 2.19, 26.8], [1.89, 1.09, 25.97]], "largest_force_eV_per_A": 0.032}, "run_times": ["structure search with the learned potential PET-MAD and D3 (36 atoms): 101 s on 16 vCPUs (AMD EPYC).", "r²SCAN+rVV10 potentials and edges of a bulk crystal in our DFT code (6 atoms): 11 s on 16 vCPUs (AMD EPYC).", "HSE06 band edges of a bulk crystal in our DFT code (6 atoms): 9 s on 16 vCPUs (AMD EPYC).", "r²SCAN+rVV10 potentials and edges of a bulk crystal in our DFT code (3 atoms): 14 s on 16 vCPUs (AMD EPYC).", "HSE06 band edges of a bulk crystal in our DFT code (3 atoms): 74 s on 16 vCPUs (AMD EPYC).", "r²SCAN+rVV10 relaxation of a slab in our DFT code, 2 runs (18 to 36 atoms): 58 to 219 s each on 16 vCPUs (AMD EPYC).", "r²SCAN+rVV10 single point of a slab in our DFT code, 2 runs (18 to 36 atoms): 41 to 574 s each on 16 vCPUs (AMD EPYC, Intel Xeon).", "r²SCAN+rVV10 relaxation of a slab in our DFT code (18 atoms): 27 s on 16 vCPUs (AMD EPYC).", "r²SCAN+rVV10 single point of a slab in our DFT code (18 atoms): 16 s on 16 vCPUs (Intel Xeon)."]}